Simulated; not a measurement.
{"series": "Thermal ALD on Ru(0001) from Ru(PF3)5", "what_changes": "the co-reactant", "about": "These values are gathered from the members' own records, and the series may have further members that aren't given here. A pair of members is compared in the methods that have both. The methods disagree on it if two put it in opposite orders, each by more than any stated margin, and it's otherwise too close to tell if one is within that margin. Signs are counted likewise. A percentage is null where the mean size is within the margin. Agreement between methods doesn't show that they're right.", "quantities": [{"quantity": "the lowest temperature at which the film grows, limited or not, in K", "methods_and_checks": ["Our own mean-field simulations of thermal ALD on one face of the film, every 25 °C from 50 to 650 °C, with rate constants from plane-wave DFT: rev-vdW-DF2's structures and vibrations, and each functional's single points. Doses are 10 Pa of the precursor for 2 s and 100 Pa of each co-reactant for 10 s. optB88-vdW is close kin to rev-vdW-DF2, and RPBE has no dispersion, which can give a molecule a false barrier to landing. The model has only the film's own surface and buries free carbon only where a quantity says so, so it can miss the decomposition that ends a real window. It assumes that by-products never return, so that an uphill cycle can run, that a dose of Si or B limits itself, and that just one layer of a compound film can react in a cycle, and mixes freely. It also assumes that H and a co-reactant's own species don't crowd the precursor's, though in DFT's layers they do. Many windows rest on that, so a note gives rev-vdW-DF2's value with shared crowding where it differs. Each cycle has its own list of steps, whose choice can change a carbon-bearing precursor's growth hundreds of times, and decide whether there is any. A full layer can jam, since a step's products need their whole size in it, which can give a false lack of growth. Growth can be very sensitive to those sizes: making one residue 7% smaller cut one cycle's a hundredfold, and giving fragments that differ only in H their own sizes, in place of one, moved some onsets by over 200 K, in several functionals alike. Growth counts as the film's where it's near its composition, the precursor doesn't go on depositing with its residues, and no one foreign solid stays favoured, with over one atom a nm² of its foreign elements on the face, through all the doses (in unlimited growth, the precursor's) of the last cycle, or of most of the last ones where they swing. One usually is after some dose, so a real film may be impure. Growth doesn't count as self-limited where a longer dose of the precursor, or of a co-reactant with Al or Zn, was found to raise the deposit steeply, to several layers. All four functionals put every checked deposition from a halide, a carbonyl or RuO4 too far uphill, by about half of its enthalpy's mean size, so a lack of growth, or etching, may be false even where they agree. This model missed our pass mark against published processes (70% of each outcome right, and temperatures within 50 K, better than guessing their median and 75% in order). So did an earlier version, whose cases guided its changes. It ran at its own doses, on flat faces, and is fitted to no case, but wasn't built blind to any. Growth counted, self-limited or not, at any temperature that the paper tried, unless one foreign solid stayed favoured. The figures are rev-vdW-DF2's. Its new cases are too few for a pass. Of 6 processes that grew the metal, it grew it in 3, but all of those are just old cases with one more dose. In 6 that grew an oxide or a nitride, it grew no metal, but nothing else either. For 7 precursors, its temperatures of decomposition were a mean 219 K from the published ones (42% of the absolute temperature; +162 K with its sign), or 120 K (23%; +40 K) if their carbon can become graphite, against 85 K for guessing their median. Many of the published ones are only upper bounds, and one is disputed. On the old cases, which are no test of the changes, it grew the metal in 19 of the 24 that did (RPBE in 4, and rev-vdW-DF2 in 2 if every adsorbate crowds every other), and wrongly in 3 of the 11 that didn't. It was off by 78 K (16%; +58 K) in 18 lowest reported temperatures of growth, against 47 K for guessing, and by 267 K (50%; +255 K) in 8 of decomposition, or 126 K (24%; +37 K) with graphite, against 86 K. Temperatures outside 50 to 650 °C count as those ends, and without graphite 9 of the 15 precursors didn't decompose below 650 °C. Most of the processes that grew the metal burn the ligands of Ru, Rh or Ir, and none confirms the model's growth from a chloride, or of a silicide or an aluminide. The model also missed our pass mark on published processes for Co, Cu, Ni, Pt, W and four nitrides, with no silicide or aluminide among them. They were listed beforehand, but the model was then changed after runs on closely related cycles, and a few weren't calculated. In rev-vdW-DF2 it grew the metal in 13 of 15 that did (7 if every adsorbate crowds every other, and 4 in RPBE), though two of those were only a Cu precursor's own decomposition. The count stayed at 13 until more of nitrogen's steps were added, which made it 14, but that came after these results had been seen, so the gain is no test. It grew the metal in just 2 of 12 more that had been set aside as poorer tests. It grew a conducting nitride in 2 of 10 that did, and only from 450 °C. Of 28 that gave an oxide, another nitride or nothing, it wrongly grew the conductor in 11 (4 with that crowding), and nothing in 14. With O₂ or O₃ as the only co-reactant, all 12 processes of Co, Cu, Ni and W really gave oxides, but it gave the metal in 7. It was off by a mean 122 K (23% of the absolute temperature; +89 K with its sign) in 11 lowest reported temperatures of growth, most of all on the nitrides, against 79 K for guessing their median. In 11 temperatures of decomposition, many only bounds and none on Cu or Ni, it was off by 264 K (51%; +264 K), or 135 K (26%; +84 K) with graphite, against 66 K. Those figures count as 650 °C the 2 that didn't grow below that, and the 7 that didn't decompose (1 with graphite)."], "members": [{"member": "(CH3)2NNH2", "note": "None up to 923 K in rev-vdW-DF2, r²SCAN+rVV10, optB88-vdW and RPBE."}, {"member": "(CH3)3CNH2", "note": "None up to 923 K in rev-vdW-DF2, r²SCAN+rVV10, optB88-vdW and RPBE."}, {"member": "CH3CH(CH3)OH", "note": "None up to 923 K in rev-vdW-DF2, r²SCAN+rVV10, optB88-vdW and RPBE."}, {"member": "CH3CH2I and then H2", "note": "None up to 923 K in rev-vdW-DF2, r²SCAN+rVV10, optB88-vdW and RPBE."}, {"member": "CH3CH2OH", "note": "None up to 923 K in rev-vdW-DF2, r²SCAN+rVV10, optB88-vdW and RPBE."}, {"member": "CH3OH", "note": "None up to 923 K in rev-vdW-DF2, r²SCAN+rVV10, optB88-vdW and RPBE."}, {"member": "H2", "note": "None up to 923 K in rev-vdW-DF2, r²SCAN+rVV10, optB88-vdW and RPBE."}, {"member": "H2O", "note": "None up to 923 K in rev-vdW-DF2, r²SCAN+rVV10, optB88-vdW and RPBE."}, {"member": "HCHO", "note": "None up to 923 K in rev-vdW-DF2, r²SCAN+rVV10, optB88-vdW and RPBE."}, {"member": "HCOOH", "note": "None up to 923 K in rev-vdW-DF2, r²SCAN+rVV10, optB88-vdW and RPBE."}, {"member": "HI and then H2", "note": "None up to 923 K in rev-vdW-DF2, r²SCAN+rVV10, optB88-vdW and RPBE."}, {"member": "N2H4", "note": "None up to 923 K in rev-vdW-DF2, r²SCAN+rVV10, optB88-vdW and RPBE."}, {"member": "N2O", "note": "None up to 923 K in rev-vdW-DF2 and RPBE.", "r²SCAN+rVV10": 548.0, "optB88-vdW": 523.0}, {"member": "NH3", "note": "None up to 923 K in rev-vdW-DF2, r²SCAN+rVV10, optB88-vdW and RPBE."}, {"member": "NH3 and then H2", "note": "None up to 923 K in rev-vdW-DF2, r²SCAN+rVV10, optB88-vdW and RPBE."}, {"member": "O2", "note": "None up to 923 K in rev-vdW-DF2 and RPBE. The cycles already deposit from 548 K in r²SCAN+rVV10 (solid RuO2) and 523 K in optB88-vdW (solid RuO2), and only the favouring of that solid keeps this from counting. How much of it would form wasn't calculated. RuO2 leaves as fast as its vapour pressure in the model allows at 500 °C in RPBE. That rate is an upper bound, and the pressure can be several powers of ten off, so any etching, onset or end of growth there is unsure. Up to 400 °C the film is etched as RuO4 in only some functionals (350 to 400 °C in RPBE), so that may be their error.", "r²SCAN+rVV10": 598.0, "optB88-vdW": 623.0}, {"member": "O2 and then CH3OH", "note": "None up to 923 K in rev-vdW-DF2, r²SCAN+rVV10, optB88-vdW and RPBE. RuO2 leaves as fast as its vapour pressure in the model allows at 500 °C in RPBE. That rate is an upper bound, and the pressure can be several powers of ten off, so any etching, onset or end of growth there is unsure. Up to 400 °C the film is etched as RuO4 in only some functionals (325 to 400 °C in RPBE), so that may be their error."}, {"member": "O2 and then H2", "note": "None up to 923 K in rev-vdW-DF2 and RPBE. RuO2 leaves as fast as its vapour pressure in the model allows at 500 °C in RPBE. That rate is an upper bound, and the pressure can be several powers of ten off, so any etching, onset or end of growth there is unsure. Up to 400 °C the film is etched as RuO4 in only some functionals (350 to 400 °C in RPBE), so that may be their error.", "r²SCAN+rVV10": 823.0, "optB88-vdW": 773.0}, {"member": "O2 and then NH3", "note": "None up to 923 K in rev-vdW-DF2 and RPBE. The cycles already deposit from 548 K in r²SCAN+rVV10 (solid RuO2) and 523 K in optB88-vdW (solid RuO2), and only the favouring of that solid keeps this from counting. How much of it would form wasn't calculated. RuO2 leaves as fast as its vapour pressure in the model allows at 500 °C in RPBE. That rate is an upper bound, and the pressure can be several powers of ten off, so any etching, onset or end of growth there is unsure. Up to 400 °C the film is etched as RuO4 in only some functionals (350 to 400 °C in RPBE), so that may be their error.", "r²SCAN+rVV10": 598.0, "optB88-vdW": 623.0}, {"member": "O3", "note": "None up to 923 K in rev-vdW-DF2 and RPBE. The cycles already deposit from 548 K in r²SCAN+rVV10 (solid RuO2) and 523 K in optB88-vdW (solid RuO2), and only the favouring of that solid keeps this from counting. How much of it would form wasn't calculated. Up to 400 °C the film is etched as RuO4 in only some functionals (350 to 400 °C in RPBE), so that may be their error.", "r²SCAN+rVV10": 598.0, "optB88-vdW": 623.0}, {"member": "O3 and then H2", "note": "None up to 923 K in rev-vdW-DF2 and RPBE. Up to 400 °C the film is etched as RuO4 in only some functionals (350 to 400 °C in RPBE), so that may be their error.", "r²SCAN+rVV10": 823.0, "optB88-vdW": 773.0}, {"member": "chd", "note": "None up to 923 K in rev-vdW-DF2, r²SCAN+rVV10, optB88-vdW and RPBE. In rev-vdW-DF2 and optB88-vdW it may lie at a temperature above 673 K whose equations couldn't be integrated."}], "agreement": {"margin": 25.0, "optB88-vdW against r²SCAN+rVV10": {"on_each_member's_sign": {"agree": 6, "disagree": 0}, "on_each_pair's_order": {"agree": 11, "disagree": 0, "too_close_to_tell": 4}, "mean_difference": -8.33, "mean_absolute_difference_as_percent_of_the_mean_size": 5.0, "mean_absolute_difference_in_changes_between_members_as_percent_of_their_mean_size": 31.7}}}, {"quantity": "the width of the film's window of self-limited growth up to 400 °C, in K (25 for each temperature in it)", "methods_and_checks": ["Our own mean-field simulations of thermal ALD on one face of the film, every 25 °C from 50 to 650 °C, with rate constants from plane-wave DFT: rev-vdW-DF2's structures and vibrations, and each functional's single points. Doses are 10 Pa of the precursor for 2 s and 100 Pa of each co-reactant for 10 s. optB88-vdW is close kin to rev-vdW-DF2, and RPBE has no dispersion, which can give a molecule a false barrier to landing. The model has only the film's own surface and buries free carbon only where a quantity says so, so it can miss the decomposition that ends a real window. It assumes that by-products never return, so that an uphill cycle can run, that a dose of Si or B limits itself, and that just one layer of a compound film can react in a cycle, and mixes freely. It also assumes that H and a co-reactant's own species don't crowd the precursor's, though in DFT's layers they do. Many windows rest on that, so a note gives rev-vdW-DF2's value with shared crowding where it differs. Each cycle has its own list of steps, whose choice can change a carbon-bearing precursor's growth hundreds of times, and decide whether there is any. A full layer can jam, since a step's products need their whole size in it, which can give a false lack of growth. Growth can be very sensitive to those sizes: making one residue 7% smaller cut one cycle's a hundredfold, and giving fragments that differ only in H their own sizes, in place of one, moved some onsets by over 200 K, in several functionals alike. Growth counts as the film's where it's near its composition, the precursor doesn't go on depositing with its residues, and no one foreign solid stays favoured, with over one atom a nm² of its foreign elements on the face, through all the doses (in unlimited growth, the precursor's) of the last cycle, or of most of the last ones where they swing. One usually is after some dose, so a real film may be impure. Growth doesn't count as self-limited where a longer dose of the precursor, or of a co-reactant with Al or Zn, was found to raise the deposit steeply, to several layers. All four functionals put every checked deposition from a halide, a carbonyl or RuO4 too far uphill, by about half of its enthalpy's mean size, so a lack of growth, or etching, may be false even where they agree. This model missed our pass mark against published processes (70% of each outcome right, and temperatures within 50 K, better than guessing their median and 75% in order). So did an earlier version, whose cases guided its changes. It ran at its own doses, on flat faces, and is fitted to no case, but wasn't built blind to any. Growth counted, self-limited or not, at any temperature that the paper tried, unless one foreign solid stayed favoured. The figures are rev-vdW-DF2's. Its new cases are too few for a pass. Of 6 processes that grew the metal, it grew it in 3, but all of those are just old cases with one more dose. In 6 that grew an oxide or a nitride, it grew no metal, but nothing else either. For 7 precursors, its temperatures of decomposition were a mean 219 K from the published ones (42% of the absolute temperature; +162 K with its sign), or 120 K (23%; +40 K) if their carbon can become graphite, against 85 K for guessing their median. Many of the published ones are only upper bounds, and one is disputed. On the old cases, which are no test of the changes, it grew the metal in 19 of the 24 that did (RPBE in 4, and rev-vdW-DF2 in 2 if every adsorbate crowds every other), and wrongly in 3 of the 11 that didn't. It was off by 78 K (16%; +58 K) in 18 lowest reported temperatures of growth, against 47 K for guessing, and by 267 K (50%; +255 K) in 8 of decomposition, or 126 K (24%; +37 K) with graphite, against 86 K. Temperatures outside 50 to 650 °C count as those ends, and without graphite 9 of the 15 precursors didn't decompose below 650 °C. Most of the processes that grew the metal burn the ligands of Ru, Rh or Ir, and none confirms the model's growth from a chloride, or of a silicide or an aluminide. The model also missed our pass mark on published processes for Co, Cu, Ni, Pt, W and four nitrides, with no silicide or aluminide among them. They were listed beforehand, but the model was then changed after runs on closely related cycles, and a few weren't calculated. In rev-vdW-DF2 it grew the metal in 13 of 15 that did (7 if every adsorbate crowds every other, and 4 in RPBE), though two of those were only a Cu precursor's own decomposition. The count stayed at 13 until more of nitrogen's steps were added, which made it 14, but that came after these results had been seen, so the gain is no test. It grew the metal in just 2 of 12 more that had been set aside as poorer tests. It grew a conducting nitride in 2 of 10 that did, and only from 450 °C. Of 28 that gave an oxide, another nitride or nothing, it wrongly grew the conductor in 11 (4 with that crowding), and nothing in 14. With O₂ or O₃ as the only co-reactant, all 12 processes of Co, Cu, Ni and W really gave oxides, but it gave the metal in 7. It was off by a mean 122 K (23% of the absolute temperature; +89 K with its sign) in 11 lowest reported temperatures of growth, most of all on the nitrides, against 79 K for guessing their median. In 11 temperatures of decomposition, many only bounds and none on Cu or Ni, it was off by 264 K (51%; +264 K), or 135 K (26%; +84 K) with graphite, against 66 K. Those figures count as 650 °C the 2 that didn't grow below that, and the 7 that didn't decompose (1 with graphite)."], "members": [{"member": "(CH3)2NNH2", "rev-vdW-DF2": 0.0, "r²SCAN+rVV10": 0.0, "optB88-vdW": 0.0, "RPBE": 0.0}, {"member": "(CH3)3CNH2", "rev-vdW-DF2": 0.0, "r²SCAN+rVV10": 0.0, "optB88-vdW": 0.0, "RPBE": 0.0}, {"member": "CH3CH(CH3)OH", "rev-vdW-DF2": 0.0, "r²SCAN+rVV10": 0.0, "optB88-vdW": 0.0, "RPBE": 0.0}, {"member": "CH3CH2I and then H2", "rev-vdW-DF2": 0.0, "r²SCAN+rVV10": 0.0, "optB88-vdW": 0.0, "RPBE": 0.0}, {"member": "CH3CH2OH", "rev-vdW-DF2": 0.0, "r²SCAN+rVV10": 0.0, "optB88-vdW": 0.0, "RPBE": 0.0}, {"member": "CH3OH", "rev-vdW-DF2": 0.0, "r²SCAN+rVV10": 0.0, "optB88-vdW": 0.0, "RPBE": 0.0}, {"member": "H2", "rev-vdW-DF2": 0.0, "r²SCAN+rVV10": 0.0, "optB88-vdW": 0.0, "RPBE": 0.0}, {"member": "H2O", "rev-vdW-DF2": 0.0, "r²SCAN+rVV10": 0.0, "optB88-vdW": 0.0, "RPBE": 0.0}, {"member": "HCHO", "rev-vdW-DF2": 0.0, "r²SCAN+rVV10": 0.0, "optB88-vdW": 0.0, "RPBE": 0.0}, {"member": "HCOOH", "rev-vdW-DF2": 0.0, "r²SCAN+rVV10": 0.0, "optB88-vdW": 0.0, "RPBE": 0.0}, {"member": "HI and then H2", "rev-vdW-DF2": 0.0, "r²SCAN+rVV10": 0.0, "optB88-vdW": 0.0, "RPBE": 0.0}, {"member": "N2H4", "rev-vdW-DF2": 0.0, "r²SCAN+rVV10": 0.0, "optB88-vdW": 0.0, "RPBE": 0.0}, {"member": "N2O", "rev-vdW-DF2": 0.0, "r²SCAN+rVV10": 150.0, "RPBE": 0.0}, {"member": "NH3", "rev-vdW-DF2": 0.0, "r²SCAN+rVV10": 0.0, "optB88-vdW": 0.0, "RPBE": 0.0}, {"member": "NH3 and then H2", "rev-vdW-DF2": 0.0, "r²SCAN+rVV10": 0.0, "optB88-vdW": 0.0, "RPBE": 0.0}, {"member": "O2", "note": "RuO2 leaves as fast as its vapour pressure in the model allows at 500 °C in RPBE. That rate is an upper bound, and the pressure can be several powers of ten off, so any etching, onset or end of growth there is unsure. Up to 400 °C the film is etched as RuO4 in only some functionals (350 to 400 °C in RPBE), so that may be their error.", "rev-vdW-DF2": 0.0, "r²SCAN+rVV10": 100.0, "RPBE": 0.0}, {"member": "O2 and then CH3OH", "note": "RuO2 leaves as fast as its vapour pressure in the model allows at 500 °C in RPBE. That rate is an upper bound, and the pressure can be several powers of ten off, so any etching, onset or end of growth there is unsure. Up to 400 °C the film is etched as RuO4 in only some functionals (325 to 400 °C in RPBE), so that may be their error.", "rev-vdW-DF2": 0.0, "r²SCAN+rVV10": 0.0, "optB88-vdW": 0.0, "RPBE": 0.0}, {"member": "O2 and then H2", "note": "RuO2 leaves as fast as its vapour pressure in the model allows at 500 °C in RPBE. That rate is an upper bound, and the pressure can be several powers of ten off, so any etching, onset or end of growth there is unsure. Up to 400 °C the film is etched as RuO4 in only some functionals (350 to 400 °C in RPBE), so that may be their error.", "rev-vdW-DF2": 0.0, "r²SCAN+rVV10": 0.0, "optB88-vdW": 0.0, "RPBE": 0.0}, {"member": "O2 and then NH3", "note": "RuO2 leaves as fast as its vapour pressure in the model allows at 500 °C in RPBE. That rate is an upper bound, and the pressure can be several powers of ten off, so any etching, onset or end of growth there is unsure. Up to 400 °C the film is etched as RuO4 in only some functionals (350 to 400 °C in RPBE), so that may be their error.", "rev-vdW-DF2": 0.0, "r²SCAN+rVV10": 100.0, "RPBE": 0.0}, {"member": "O3", "note": "Up to 400 °C the film is etched as RuO4 in only some functionals (350 to 400 °C in RPBE), so that may be their error.", "rev-vdW-DF2": 0.0, "r²SCAN+rVV10": 100.0, "RPBE": 0.0}, {"member": "O3 and then H2", "note": "Up to 400 °C the film is etched as RuO4 in only some functionals (350 to 400 °C in RPBE), so that may be their error.", "rev-vdW-DF2": 0.0, "r²SCAN+rVV10": 0.0, "optB88-vdW": 0.0, "RPBE": 0.0}, {"member": "chd", "rev-vdW-DF2": 0.0, "r²SCAN+rVV10": 0.0, "optB88-vdW": 0.0, "RPBE": 0.0}]}]}